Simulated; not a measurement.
{"material": "Fm-3m Rh(110) on Ia-3 Lu₂O₃(110)", "family": "metals on semiconductors and insulators", "design": {"substrate": "Lu2O3", "film": "Rh", "fit": 1}, "method": "One abrupt interface between two stoichiometric slabs in vacuum, at 0 K, with the film strained to the substrate. Indices are on the axes of each space group's standard setting. Each crystal was relaxed beforehand in r²SCAN+rVV10 in VASP. The learned potential PET-MAD ranked its faces and endings, and with D3 chose the arrangement, and but for magnetic metals and some other magnets set the film's thinning and inner displacements and each slab's far face, which DFT holds as they are. r²SCAN+rVV10 in our DFT code (PAW, 480 eV, dipole correction) relaxed up to 6 Å on each side of the interface, and the same atoms of each slab alone, for up to three pairs of endings. The values are those of the pair with the highest work of separation less the cost of its two cuts, which is the potential's less what the bare slabs gain in DFT. Band edges are those of the unstrained bulk crystals in HSE06, plus any spin–orbit shift from r²SCAN in VASP, lined up by the atoms' potentials in each slab's middle, and followed to the interface along any field there.", "check_against_measurements": {"summary": "The barriers were compared with published measurements on 249 pairs, whatever face was measured and with a pair's two barriers related by its measured gap, and were 0.45 eV off for electrons and 0.53 for holes (root mean square), with the largest misses on wide gaps. Their differences between two substrates under one metal beat predicting none, though for electrons only narrowly without the gaps of over 5 eV, but those between two metals on one substrate didn't: they were 0.44 eV off against 0.38, though 70% of those measured at 0.2 eV or more had the right sign. The works were compared with those of 62 pairs, mostly from liquid drops on ceramics or glass and then raised by 28% (the median by which the solid metals' calculated surface energies exceed their liquids' measured surface tensions), and were 0.76 J/m² too high on average, most of all on nitrides, SiC and diamond, and their differences were worse than predicting none (1.04 against 0.54 J/m²). The dipole is unchecked. Where two metals' barriers were calculated to differ by 0.65 eV or more, the measured difference was typically a third of that, so a ranking of metals is the calculation's, and may not hold in real contacts. The 25 electron barriers that were calculated at 0.6 eV or less, with 1.5 eV or more for holes, were 0.5 eV too low on average. About a fifth of the library was added after this comparison: most of its magnets, ordered alloys and semimetals, every crystal of over 24 atoms, and those with Pr, Nd or a noble gas. Eleven electron barriers with those metals, seven of them Cr's, were then 0.77 eV off, or 0.43 without Cr on BN, which was 2.2 eV too low. Three more were stopped unfinished.", "properties": {"electron barrier": {"bar": "missed, with an error in a change of substrate of 0.63 eV, against a bar of 0.40 and 1.31 for predicting no change", "least_change_taken_as_resolved": "0.65 eV"}, "hole barrier": {"bar": "missed, with an error in a change of substrate of 0.80 eV, against a bar of 0.40 and 1.71 for predicting no change", "least_change_taken_as_resolved": "0.8 eV"}}, "failed": {"a barrier's change between two metals on one substrate": "an error of 0.44 eV, against a bar of 0.40 and 0.38 for predicting no change", "work of separation": "an error in a change of 1.04 J/m², against a bar of 0.45 and 0.54 for predicting no change"}}, "warnings": ["The 4f electrons of Lu are held in the core, as for a trivalent atom, by pslibrary's PAW files with an added f projector that was set by agreement with VASP.", "Only those faces of Lu₂O₃ that have small cells were tried, so it may have one of lower energy.", "Nothing tests how far the two crystals would react in time, or whether this interface could be grown. Other faces, endings or oxygen contents can give very different values."], "caution": "Some of these results are doubtful; see the notes after them.", "substrate": {"formula": "Lu2O3", "space_group": "Ia-3", "face": "(110)", "cells_in_the_ending": 1, "outer_planes_before_relaxing": "Lu₃O₃, LuO₃ at 0.4 Å, LuO₃ at 1.8 Å, Lu₃O₂ at 2.2 Å", "on_the_relaxed_bare_face": "each element's outermost atom lies at a depth of 0.0 Å for O and 0.1 Å for Lu", "hse06_gap_eV": 5.72, "r2scan_rvv10_gap_without_spin_orbit_coupling_eV": 4.64, "spin_orbit_coupling_included": true, "bare_ionisation_energy_eV": 6.0, "bare_electron_affinity_eV": 0.29}, "film": {"formula": "Rh", "space_group": "Fm-3m", "face": "(110)", "cells_in_the_ending": 1, "outer_planes_before_relaxing": "Rh, Rh at 1.3 Å, Rh at 2.7 Å", "note": "The lattice lengths are the unstrained crystal's, and the bare levels the strained film's.", "bare_work_function_eV": 4.82}, "fit": "8 cells of Rh(110) on 1 of Lu₂O₃(110), with [1-12] along [1-1-1], in 74.1 Å² and 172 atoms; the film is strained by −4.6% and −4.6% in the plane and +4.4% along its normal", "values": {"electron_barrier_eV": 2.39, "hole_barrier_eV": 3.33, "work_of_separation_J_per_m2": 2.23, "shortest_distance_across_A": 2.03, "interface_dipole_eV": 2.14}, "standard_errors": {"work_of_separation_J_per_m2": 0.02, "electron_barrier_eV": 0.01, "hole_barrier_eV": 0.01, "interface_dipole_eV": 0.09, "shortest_distance_across_A": 0.02}, "definitions": {"electron_barrier_eV": "The substrate's conduction edge less the Fermi level.", "hole_barrier_eV": "The Fermi level less the substrate's valence edge.", "work_of_separation_J_per_m2": "The energy to part the interface into two relaxed slabs, with the film still strained.", "shortest_distance_across_A": "The shortest distance between an atom of the substrate and one of the film.", "interface_dipole_eV": "How far joining raises the film's levels against the substrate's, from where a common vacuum level puts them.", "standard_errors": "Rough allowances for tied endings, a field in a slab, charge in r²SCAN's bands or a semimetal's gap on the k-mesh. They aren't statistical, and leave out the method's own error."}, "search": ["the learned potential PET-MAD, with D3's dispersion, relaxed 32 placings of 2 pairs of endings, and has a work of separation of 2.17 J/m² for this one", "Lu₂O₃ ends, before relaxing and in one cell of its face, in Lu₃O₃, LuO₃ at 0.4 Å, LuO₃ at 1.8 Å, Lu₃O₂ at 2.2 Å"], "other_endings": ["in the same DFT with Lu₂O₃ ending in LuO₃, Lu₃O₂ at 0.4 Å, O at 0.6 Å, Lu₃O₃ at 2.0 Å, which ranks 0.04 J/m² behind: electron barrier 2.36 eV, hole barrier 3.36 eV, dipole +1.96 eV and work of separation 2.19 J/m², with a bare ionisation energy of 6.21 eV for Lu₂O₃ and Rh–O nearest across (its joined cell's furthest atom, of O, moved 0.22 Å)", "another pair of endings ties with the first, in this ranking or in the potential's alone, so its values could have come first"], "bonding": "shortest distance across 2.03 Å (Rh–O, the film's atom first); contacts within 1.17 times their covalent radii and 0.7 Å of both atoms' shortest: Rh–O 8.1 per nm² at 2.03–2.17 Å, Rh–Lu 10.8 per nm² at 3.05–3.56 Å", "structure": {"cell_A": [[8.868, 0.0, 0.0], [-2.956, 8.36, 0.0], [0.0, 0.0, 43.2]], "symbols": "O Lu O O Lu Lu O O Lu O Lu O O O Lu Lu O O O Lu O Lu O O Lu Lu O O Lu O Lu O O O Lu Lu O O O Lu O Lu O O Lu Lu O O Lu O Lu O O O Lu Lu O O O Lu O Lu O O Lu Lu O O Lu O Lu O O O Lu Lu O O O Lu O Lu O O Lu Lu O O Lu O Lu O O O Lu Lu O O O Lu Rh Rh Rh Rh Rh Rh Rh Rh Rh Rh Rh Rh Rh Rh Rh Rh Rh Rh Rh Rh Rh Rh Rh Rh Rh Rh Rh Rh Rh Rh Rh Rh Rh Rh Rh Rh Rh Rh Rh Rh Rh Rh Rh Rh Rh Rh Rh Rh Rh Rh Rh Rh Rh Rh Rh Rh Rh Rh Rh Rh Rh Rh Rh Rh Rh Rh Rh Rh Rh Rh Rh Rh", "substrate_atoms": 100, "positions_from_the_learned_potential_A": [[0.83, 4.13, 6.73], [4.18, 0.21, 6.96], [3.72, 2.29, 6.81], [6.44, 5.72, 6.95], [1.49, 2.15, 7.14], [4.46, 6.32, 7.17], [2.37, 6.75, 6.97], [8.2, 1.87, 7.32], [-1.2, 4.03, 7.31], [2.19, 0.01, 7.35], [1.67, 5.17, 8.4], [5.08, 7.59, 8.68], [5.08, 0.77, 8.74], [3.91, 5.05, 8.71], [4.25, 2.89, 8.82], [-1.66, 7.02, 8.73], [6.37, 3.28, 8.98], [2.0, 3.0, 9.01], [-0.44, 5.22, 8.97], [7.23, 1.23, 9.08], [-0.72, 8.26, 10.33], [4.23, 6.41, 10.46], [1.97, 6.21, 10.41], [-0.43, 2.23, 10.61], [-1.47, 4.19, 10.68], [1.47, 8.36, 10.69], [6.36, 6.13, 10.75], [3.94, 2.16, 10.91], [1.69, 1.96, 10.9], [6.63, 0.07, 11.02], [-1.28, 7.18, 12.26], [6.36, 3.13, 12.34], [3.93, 5.41, 12.35], [-0.45, 5.08, 12.42], [1.67, 5.5, 12.5], [7.59, 1.32, 12.5], [1.98, 3.36, 12.58], [0.83, 7.59, 12.66], [0.83, 0.77, 12.67], [4.24, 3.27, 12.74], [3.79, 8.36, 13.99], [7.19, 4.32, 14.07], [-2.25, 6.5, 14.08], [3.66, 1.77, 14.23], [4.43, 6.27, 14.31], [1.48, 2.09, 14.31], [-0.7, 2.41, 14.4], [2.25, 6.04, 14.55], [1.67, 8.22, 14.55], [5.08, 4.18, 14.63], [7.59, 0.91, 15.88], [2.12, 3.41, 15.96], [-0.83, 4.95, 15.97], [0.97, 0.82, 16.04], [-1.67, 7.04, 16.12], [4.24, 2.86, 16.12], [0.45, 7.46, 16.2], [4.94, 7.13, 16.28], [5.46, 1.05, 16.29], [1.28, 5.36, 16.36], [5.21, 4.09, 17.61], [1.28, 2.23, 17.69], [7.9, 2.05, 17.7], [2.51, 6.41, 17.85], [4.43, -0.0, 17.93], [-1.48, 4.18, 17.93], [3.4, 1.95, 18.02], [-1.98, 6.31, 18.17], [4.63, 6.13, 18.17], [0.7, 4.27, 18.25], [4.63, 2.99, 19.52], [0.45, 7.31, 19.62], [0.99, 1.21, 19.6], [5.46, 0.89, 19.7], [7.58, 1.31, 19.73], [1.67, 5.5, 19.76], [4.93, 7.53, 19.86], [6.75, 3.43, 19.92], [3.78, 4.94, 19.94], [-1.68, 7.44, 19.99], [0.84, 4.19, 21.29], [4.26, 0.12, 21.39], [3.68, 2.31, 21.37], [6.61, 5.98, 21.52], [1.48, 2.09, 21.57], [4.41, 6.22, 21.64], [2.25, 6.58, 21.69], [8.17, 1.82, 21.78], [-1.3, 4.05, 21.83], [2.14, 0.01, 21.94], [1.63, 5.1, 23.19], [5.07, 7.51, 23.31], [5.14, 0.76, 23.3], [3.86, 4.95, 23.31], [4.21, 2.82, 23.43], [-1.67, 7.09, 23.36], [6.37, 3.22, 23.38], [1.95, 2.94, 23.49], [-0.49, 5.3, 23.47], [7.23, 1.13, 23.56], [2.13, 3.08, 36.47], [2.87, 0.99, 35.16], [0.65, 0.99, 33.75], [2.87, 0.99, 32.34], [2.13, 3.08, 30.98], [2.87, 0.99, 29.6], [2.13, 3.08, 28.16], [2.86, 0.98, 26.84], [2.1, 3.06, 25.5], [6.56, 3.08, 36.47], [7.3, 0.99, 35.16], [5.08, 0.99, 33.75], [7.3, 0.99, 32.34], [6.56, 3.08, 30.98], [7.29, 0.99, 29.59], [6.56, 3.07, 28.13], [7.31, 0.99, 26.73], [6.55, 3.12, 25.44], [0.65, 0.99, 36.47], [-1.57, 7.26, 35.16], [5.08, 7.26, 33.75], [-1.57, 7.26, 32.34], [0.65, 0.99, 30.98], [-1.57, 7.25, 29.6], [0.64, 0.99, 28.21], [-1.56, 7.27, 26.78], [0.7, 0.97, 25.47], [0.65, 7.26, 36.47], [1.39, 5.17, 35.16], [-0.83, 5.17, 33.75], [1.39, 5.17, 32.34], [0.65, 7.26, 30.98], [1.4, 5.16, 29.6], [0.66, 7.25, 28.21], [1.4, 5.18, 26.77], [0.64, 7.28, 25.47], [5.09, 0.99, 36.47], [2.87, 7.26, 35.16], [0.65, 7.26, 33.75], [2.87, 7.26, 32.34], [5.08, 0.99, 30.98], [2.88, 7.26, 29.59], [5.09, 0.98, 28.12], [2.87, 7.24, 26.8], [5.05, 0.94, 25.45], [5.09, 7.26, 36.47], [5.82, 5.17, 35.16], [3.61, 5.17, 33.75], [5.82, 5.17, 32.34], [5.08, 7.26, 30.98], [5.82, 5.17, 29.58], [5.08, 7.27, 28.13], [5.83, 5.18, 26.82], [5.09, 7.25, 25.41], [-0.82, 5.17, 36.47], [-0.09, 3.08, 35.16], [6.56, 3.08, 33.75], [-0.09, 3.08, 32.34], [-0.83, 5.17, 30.98], [-0.1, 3.08, 29.6], [-0.82, 5.17, 28.16], [-0.1, 3.06, 26.82], [-0.81, 5.16, 25.48], [3.61, 5.17, 36.47], [4.35, 3.08, 35.16], [2.13, 3.08, 33.75], [4.35, 3.08, 32.34], [3.61, 5.17, 30.98], [4.35, 3.08, 29.59], [3.61, 5.17, 28.13], [4.34, 3.08, 26.76], [3.64, 5.18, 25.38]], "relaxed_positions_A": [[0.83, 4.13, 6.73], [4.18, 0.21, 6.96], [3.72, 2.29, 6.81], [6.44, 5.72, 6.95], [1.49, 2.15, 7.14], [4.46, 6.32, 7.17], [2.37, 6.75, 6.97], [8.2, 1.87, 7.32], [-1.2, 4.03, 7.31], [2.19, 0.01, 7.35], [1.67, 5.17, 8.4], [5.08, 7.59, 8.68], [5.08, 0.77, 8.74], [3.91, 5.05, 8.71], [4.25, 2.89, 8.82], [-1.66, 7.02, 8.73], [6.37, 3.28, 8.98], [2.0, 3.0, 9.01], [-0.44, 5.22, 8.97], [7.23, 1.23, 9.08], [-0.72, 8.26, 10.33], [4.23, 6.41, 10.46], [1.97, 6.21, 10.41], [-0.43, 2.23, 10.61], [-1.47, 4.19, 10.68], [1.47, 8.36, 10.69], [6.36, 6.13, 10.75], [3.94, 2.16, 10.91], [1.69, 1.96, 10.9], [6.63, 0.07, 11.02], [-1.28, 7.18, 12.26], [6.36, 3.13, 12.34], [3.93, 5.41, 12.35], [-0.45, 5.08, 12.42], [1.67, 5.5, 12.5], [7.59, 1.32, 12.5], [1.98, 3.36, 12.58], [0.83, 7.59, 12.66], [0.83, 0.77, 12.67], [4.24, 3.27, 12.74], [3.79, 8.36, 13.99], [7.19, 4.32, 14.07], [-2.25, 6.5, 14.08], [3.66, 1.77, 14.23], [4.43, 6.27, 14.31], [1.48, 2.09, 14.31], [-0.7, 2.41, 14.4], [2.25, 6.04, 14.55], [1.67, 8.22, 14.55], [5.08, 4.18, 14.63], [7.59, 0.91, 15.88], [2.12, 3.41, 15.96], [-0.83, 4.95, 15.97], [0.97, 0.82, 16.04], [-1.67, 7.04, 16.12], [4.24, 2.86, 16.12], [0.45, 7.46, 16.2], [4.94, 7.13, 16.28], [5.46, 1.05, 16.29], [1.28, 5.36, 16.36], [5.21, 4.09, 17.61], [1.28, 2.23, 17.69], [7.9, 2.05, 17.7], [2.51, 6.41, 17.85], [4.43, 0.0, 17.93], [-1.48, 4.18, 17.93], [3.4, 1.95, 18.02], [-1.98, 6.31, 18.17], [4.63, 6.13, 18.17], [0.7, 4.27, 18.25], [4.64, 2.99, 19.5], [0.45, 7.32, 19.59], [0.97, 1.21, 19.57], [5.46, 0.89, 19.67], [7.58, 1.31, 19.72], [1.68, 5.51, 19.74], [4.94, 7.53, 19.83], [6.75, 3.41, 19.89], [3.79, 4.94, 19.9], [-1.68, 7.45, 19.97], [0.86, 4.18, 21.24], [4.25, 0.12, 21.34], [3.67, 2.3, 21.3], [6.6, 5.97, 21.47], [1.48, 2.09, 21.53], [4.41, 6.24, 21.59], [2.25, 6.58, 21.63], [8.18, 1.85, 21.74], [-1.28, 4.05, 21.78], [2.12, 0.01, 21.88], [1.65, 5.08, 23.11], [5.07, 7.54, 23.19], [5.13, 0.78, 23.21], [3.86, 4.94, 23.2], [4.22, 2.83, 23.33], [-1.69, 7.08, 23.29], [6.37, 3.21, 23.28], [1.98, 2.95, 23.41], [-0.46, 5.33, 23.37], [7.21, 1.13, 23.48], [2.14, 3.1, 36.42], [2.88, 1.01, 35.11], [0.66, 1.01, 33.7], [2.88, 1.01, 32.29], [2.14, 3.1, 30.93], [2.88, 1.02, 29.53], [2.13, 3.11, 28.09], [2.86, 1.0, 26.81], [2.12, 3.07, 25.44], [6.57, 3.1, 36.42], [7.31, 1.01, 35.11], [5.09, 1.01, 33.7], [7.31, 1.01, 32.29], [6.57, 3.1, 30.93], [7.3, 1.02, 29.52], [6.58, 3.09, 28.06], [7.32, 1.02, 26.63], [6.54, 3.16, 25.37], [0.66, 1.01, 36.42], [-1.56, 7.28, 35.11], [5.09, 7.29, 33.7], [-1.56, 7.28, 32.29], [0.66, 1.01, 30.93], [-1.56, 7.28, 29.51], [0.64, 1.02, 28.17], [-1.56, 7.29, 26.71], [0.72, 1.0, 25.39], [0.66, 7.28, 36.42], [1.4, 5.19, 35.11], [-0.82, 5.2, 33.7], [1.4, 5.19, 32.29], [0.66, 7.28, 30.93], [1.41, 5.19, 29.53], [0.67, 7.27, 28.16], [1.4, 5.21, 26.66], [0.62, 7.33, 25.41], [5.1, 1.01, 36.42], [2.88, 7.28, 35.11], [0.66, 7.29, 33.7], [2.88, 7.28, 32.29], [5.09, 1.01, 30.93], [2.89, 7.28, 29.52], [5.11, 1.0, 28.06], [2.87, 7.27, 26.71], [5.04, 0.98, 25.38], [5.1, 7.28, 36.42], [5.83, 5.19, 35.11], [3.62, 5.2, 33.7], [5.83, 5.19, 32.29], [5.09, 7.28, 30.93], [5.83, 5.2, 29.51], [5.08, 7.31, 28.04], [5.84, 5.21, 26.75], [5.11, 7.29, 25.34], [-0.82, 5.19, 36.42], [-0.08, 3.1, 35.11], [6.57, 3.1, 33.7], [-0.08, 3.1, 32.29], [-0.82, 5.19, 30.93], [-0.09, 3.11, 29.54], [-0.8, 5.19, 28.08], [-0.08, 3.09, 26.74], [-0.8, 5.21, 25.41], [3.62, 5.19, 36.42], [4.35, 3.1, 35.11], [2.14, 3.1, 33.7], [4.35, 3.1, 32.29], [3.62, 5.19, 30.93], [4.36, 3.11, 29.5], [3.61, 5.2, 28.05], [4.35, 3.11, 26.71], [3.66, 5.18, 25.32]], "largest_force_eV_per_A": 0.011}, "notes_on_the_results": {"known_limit": "Against measurements of liquid metals on crystals with a gap, this method's works of separation did worse than predicting no change. They are those of ideal, clean faces, and can be many times the measured ones, above all on diamond, SiC and nitrides. Where our DFT code holds a lanthanide's 4f shell in the core, it uses pslibrary's PAW files with an added f projector. That projector was set by agreement with VASP, so a repeat in VASP isn't wholly independent. "}, "run_times": ["structure search with the learned potential PET-MAD and D3 (172 atoms): 263 s on 16 vCPUs (Intel Xeon).", "r²SCAN+rVV10 potentials and edges of a bulk crystal in our DFT code (40 atoms): 13 s on 16 vCPUs (AMD EPYC).", "HSE06 band edges of a bulk crystal in our DFT code (40 atoms): 102 s on 60 vCPUs (AMD EPYC).", "r²SCAN+rVV10 relaxation of a slab in our DFT code, 5 runs (100 to 172 atoms): 175 to 4,391 s each on 16 vCPUs (AMD EPYC).", "r²SCAN+rVV10 single point of a slab in our DFT code, 2 runs (172 atoms): 519 to 1,165 s each on 60 vCPUs (AMD EPYC, Intel Xeon).", "r²SCAN+rVV10 single point of a slab in our DFT code, 2 runs (100 atoms): 197 to 208 s each on 16 vCPUs (AMD EPYC).", "r²SCAN+rVV10 relaxation of a slab in our DFT code (72 atoms): 53 s on 16 vCPUs (AMD EPYC).", "r²SCAN+rVV10 single point of a slab in our DFT code (72 atoms): 27 s on 16 vCPUs (AMD EPYC)."]}